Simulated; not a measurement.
{"reaction": "ScBr3 + HN(CH3)2 → Sc(N(CH3)2)Br2 + HBr", "what": "Protolysis in the gas: the N(CH3)2 of HN(CH3)2 takes the place of Br on Sc, and that leaves with its H.", "about": "One reaction of two uncharged molecules in the gas. The first is a precursor for atomic layer or chemical vapour deposition, a fragment of one or the product of its earlier exchanges, and the other a co-reactant, etchant, by-product or radical that it may meet. Such reactions run where doses overlap, and are only analogues of those on a surface. The reaction was listed by rule, so the same pair may react faster in another way, and its molecules may never have been made. Each is taken as a monomer, though some, such as BH3 and many of Al's, dimerise. Formulas show which atoms are joined, and no multiple bonds.", "method": {"program": "PySCF 2.15.1, in Gaussian basis sets with density fitting. Elements beyond Kr have scalar-relativistic core potentials, and lighter ones no relativity.", "search": "The learned potential OrbMol-v2 searched each molecule's shapes, conformers and spins. It sought the path from random guesses with the bonds half made, and by drawing the free molecules together, and followed each saddle down on both sides. Isomers of one complex are taken to interconvert freely.", "structures": "The lowest few forms of each molecule and the lowest path's saddles were relaxed in ωB97X-D3(BJ), in def2-TZVP with def2-SVP on C and H. So were that path's intermediates, and the reactants' complex and the deepest one where the potential binds them by over 34 kJ/mol, in one whole spin. That functional also gave the harmonic vibrations (by finite differences), the dipoles, the Mayer bond orders and the Hirshfeld charges, whose free atoms are spherical, spin-restricted Hartree–Fock ones.", "energies": "Single points on those structures in def2-TZVPD, with no counterpoise correction. ωB97M-V is the main method, and each molecule has the spin that is lowest in it. Open shells are unrestricted, and so is a singlet saddle, pair's complex or molecule with a partly filled d shell, where ωB97X-D3(BJ) finds that lower. Those states were tested for stability only in that functional, from which the others start. The d⁰ molecules of Cr, Ru and Os were tested too, unless a doubt says otherwise, but are taken as open shells only where all four functionals prefer that by 8 kJ/mol or more, since exact exchange favours it. Other singlet molecules are restricted and untested. r²SCAN has no exact exchange, and usually puts barriers too low. Spin–orbit coupling is left out, but for the levels of free O, OH and halogen atoms, which are from separate first-order PBE0 runs in our DFT code.", "CCSD(T)": "On restricted Hartree–Fock orbitals with a frozen core, in def2-TZVPP, plus MP2's change on going to def2-QZVPP. It isn't extrapolated to a complete basis. Transition metals' outer s and p shells, and the d shells of Ga to Br and In to I, are correlated in these valence bases with no counterpoise correction, which overbinds their saddles and complexes (by up to 26 kJ/mol, or 39%, in a few tests in MP2).", "thermal_terms": "Ideal gases at 1 bar, of rigid rotors with unscaled harmonic vibrations, each in one conformer. The entropy of modes under about 100 cm⁻¹ is damped by Grimme's formula. All the methods share these terms.", "rates": "Transition-state theory from the free reactants over each saddle, with Eckart's tunnelling. That is in series with their meeting, as hard spheres 5 Å across, and with the products' parting, by detailed balance with such a meeting (or for a single product, with its falling apart at kT/h). They're forward rates, in the limit of high pressure, with any complex in a steady state. An error of 10 kJ/mol changes one eightfold at 300 °C. The shared entropies' error can be tenfold too, and isn't in the spread."}, "known_errors": ["Against measurements on small molecules, ωB97M-V missed three of our five marks. Its reaction enthalpies are off by 7 kJ/mol on average (8%) in 27 cases with no transition metal, which passed, and by 20 (24%) in 14 with one, which missed. Its 16 rates of abstraction are off threefold on average, which passed. Its 12 other rates are off twentyfold, and their changes between like cases by 106%, which missed. The worst are its only two of transition metals: Ti(NMe2)4 with NH3 is ten million times too slow, for no known reason, and Fe(CO)4 with H2, which changes spin, 20,000 times too fast. Its 20 activation energies are off by 7 kJ/mol (42%), which missed. In that order CCSD(T), which lacks that Ti case, is off by 6%, 16%, elevenfold, eightfold and 21%. Four more cases have no calculated rate. Nearly all the rates are of silanes and germanes, and none is of Mo, W, Ru, Rh or Ir, nor of an exchange between centres, a silylation, an addition to an oxo or a transfer of O.", "In 47 random cases with a rate, most of them small, a separate search from other random starts gave one over ten times higher in 1 (2%), by 300,000 times, and over ten times lower in 2.", "DFT refines only the potential's lowest saddle for a stage, unless that fails. "], "molecules": {"ScBr3": {"spin": "singlet", "reacting_bonds": ["Sc–Br 2.41 Å, order 1.12"], "charges_e": ["Sc +0.59"], "dipole_D": 0.01, "symmetry_number": 6}, "HN(CH3)2": {"spin": "singlet", "reacting_bonds": ["H–N 1.01 Å, order 0.98"], "dipole_D": 1.07, "symmetry_number": 1}, "Sc(N(CH3)2)Br2": {"spin": "singlet", "reacting_bonds": ["Sc–N 1.93 Å, order 1.09"], "charges_e": ["Sc +0.62"], "dipole_D": 3.68, "symmetry_number": 2}, "HBr": {"spin": "singlet", "reacting_bonds": ["H–Br 1.42 Å, order 0.99"], "dipole_D": 0.95, "symmetry_number": 1}}, "reaction_enthalpy_at_298_K_kJ_mol": {"ωB97M-V": 75.4, "PW6B95-D3(BJ)": 78.6, "PBE0-D3(BJ)": 77.1, "r²SCAN-D4": 76.6, "CCSD(T)": 76.3, "range": "3.2 kJ/mol, 4% of their mean size", "signs": "agree"}, "of_which_zero_point_kJ_mol": -14.6, "reaction_entropy_at_298_K_J_mol_K": -13.2, "ωB97M-V_reaction_free_energy_at_1_bar_kJ_mol": {"100 °C": 80.6, "200 °C": 82.0, "300 °C": 83.3, "400 °C": 84.5}, "paths": [{"whole_spin": "singlet", "tries": 64, "path": "The lowest found. A lower one may exist.", "stages": [{"no_barrier": "On the potential the free products can fall together into the reactants' complex with no barrier. ωB97X-D3(BJ) single points at 22 places on that approach, from +1 to -296 kJ/mol over those molecules in their lowest spins, show none over 4 kJ/mol, though one between two of them wouldn't show, and that functional and basis tend to bind more than ωB97M-V does."}], "lowest_complexes_found": [{"what": "the reactants' complex", "enthalpy_over_the_free_reactants_at_298_K_kJ_mol": {"ωB97M-V": -178.2, "PW6B95-D3(BJ)": -171.9, "PBE0-D3(BJ)": -176.5, "r²SCAN-D4": -173.8, "range": "6.3 kJ/mol, 4% of their mean size", "signs": "agree"}, "entropy_at_298_K_J_mol_K": -163.0, "parting": ["Sc–Br 2.45 Å, order 1.03", "H–N 1.02 Å, order 0.94"], "forming": ["Sc–N 2.22 Å, order 0.47", "H–Br 3.54 Å, order 0.00"], "charge_on_the_first_reactants_atoms_e": -0.33}]}], "rates": {"no_saddle": "The methods enter only by the reaction's free energy, so their agreement says nothing of the rate's error.", "°C": [100, 200, 300, 400], "log10_rate_constant_cm3_per_molecule_and_s": {"ωB97M-V": [-20.8, -18.6, -17.0, -16.0], "PW6B95-D3(BJ)": [-21.3, -18.9, -17.3, -16.2], "PBE0-D3(BJ)": [-21.1, -18.7, -17.2, -16.1], "r²SCAN-D4": [-21.0, -18.7, -17.2, -16.1], "CCSD(T)": [-20.9, -18.6, -17.1, -16.0], "range": [0.5, 0.3, 0.3, 0.2]}, "ωB97M-V_log10_chance_per_collision": [-11.4, -9.2, -7.7, -6.7], "ωB97M-V_limited_at_300_°C_by": "the products' parting, so this is only a ceiling, and the need to line up can make the real rate far lower"}, "doubts": ["Some of these results are doubtful; see the notes after them."], "notes_on_the_results": {"doubts": ["At 100 °C and 1 bar a complex's free energy in ωB97M-V is 117 kJ/mol under both the free reactants' and the products'. So once collisions have cooled it the pair can be held there, and the products may come far more slowly than this rate, which counts only free reactants."]}, "run_times": ["search over shapes, conformers and spins, with the learned potential OrbMol-v2, 4 runs (2 to 12 atoms): 14 to 32 s each on 4 vCPUs (AMD EPYC, Intel Xeon).", "ωB97X-D3(BJ) relaxations and vibrations, and single points in four functionals, in PySCF, 2 runs (4 to 12 atoms): 132 to 518 s each on 8 vCPUs (AMD EPYC).", "ωB97X-D3(BJ) relaxations and vibrations, and single points in four functionals, in PySCF, 2 runs (2 to 10 atoms): 10 to 95 s each on 4 vCPUs (AMD EPYC).", "search for a reaction's path, with the learned potential OrbMol-v2 (14 atoms): 224 s on 16 vCPUs (AMD EPYC).", "ωB97X-D3(BJ) single points along a path, in PySCF (14 atoms): 558 s on 8 vCPUs (AMD EPYC).", "ωB97X-D3(BJ) relaxation of a complex, its vibrations, and single points in four functionals, in PySCF (14 atoms): 1,460 s on 8 vCPUs (AMD EPYC).", "CCSD(T) in a triple-zeta basis, and MP2 in that and a quadruple-zeta one, in PySCF (4 atoms): 346 s on 8 vCPUs (AMD EPYC).", "CCSD(T) in a triple-zeta basis, and MP2 in that and a quadruple-zeta one, in PySCF, 2 runs (2 to 10 atoms): 6 to 91 s each on 4 vCPUs (AMD EPYC).", "CCSD(T) in a triple-zeta basis, and MP2 in that and a quadruple-zeta one, in PySCF (12 atoms): 2,158 s on 16 vCPUs (AMD EPYC)."]}